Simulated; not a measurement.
{"series": "The wires of TiSi2 (C54) along [100]", "what_changes": "the diameter, and with it the cross-section's shape and any surplus element", "about": "These values are gathered from the members' own records, and the series may have further members that aren't given here. A pair of members is compared in the methods that have both. The methods disagree on it if two put it in opposite orders, each by more than any stated margin, and it's otherwise too close to tell if one is within that margin. Signs are counted likewise. A percentage is null where the mean size is within the margin. Agreement between methods doesn't show that they're right.", "quantities": [{"quantity": "the ballistic conductance per area along [100], in 1/(fΩ m²)", "methods_and_checks": ["Plane-wave DFT in VASP, for perfect, free-standing cuts through the crystal, relaxed in r²SCAN in their shortest repeat, and scaled to each other method's lattice. Sizes are nominal. The ballistic conductance counts the open channels at 300 K, and isn't a resistivity. It hasn't been checked against measurements."], "members": [{"member": "0.47 nm, of Ti2Si4", "note": "In PBEsol and RPBE the structure from r²SCAN's first relaxation is over 10 meV lower than this one, and has a conductance that differs by over a tenth. So any agreement between the methods rests on this structure. An atom moved by 0.9 Å from the ideal cut, so this has partly rebuilt itself, and may no longer have the named faces or the crystal's packing. It has moments in r²SCAN, unlike the bulk in these runs. r²SCAN tends to overestimate a metal's moments, so they may be too large or spurious. In r²SCAN two starts ended in different states of the spins, and this is the lowest that we found. In r²SCAN it has a gap, so only thermal carriers conduct, and their number is very unsure, as these functionals usually underestimate gaps. The work function is then counted from within that gap. In RPBE the conductance changes by over half within 0.1 eV of the chemical potential, so a small error in the levels would move it much.", "r²SCAN": 0.0015, "PBEsol": 0.441, "RPBE": 0.285}, {"member": "0.58 nm, of Ti3Si6", "note": "An atom moved by 1.0 Å from the ideal cut, so this has partly rebuilt itself, and may no longer have the named faces or the crystal's packing. It has moments in r²SCAN, unlike the bulk in these runs. r²SCAN tends to overestimate a metal's moments, so they may be too large or spurious. In r²SCAN, PBEsol and RPBE it has a gap, so only thermal carriers conduct, and their number is very unsure, as these functionals usually underestimate gaps. The work function is then counted from within that gap. In r²SCAN a start from larger moments didn't settle or gave no result.", "r²SCAN": 0.0022, "PBEsol": 0.11, "RPBE": 0.0194}, {"member": "0.75 nm, of Ti5Si10", "note": "An atom moved by 1.4 Å from the ideal cut, so this has partly rebuilt itself, and may no longer have the named faces or the crystal's packing.", "r²SCAN": 0.35, "PBEsol": 0.345, "RPBE": 0.342}, {"member": "0.95 nm, of Ti8Si16", "note": "An atom moved by 1.2 Å from the ideal cut, so this has partly rebuilt itself, and may no longer have the named faces or the crystal's packing. It has moments in r²SCAN, unlike the bulk in these runs. r²SCAN tends to overestimate a metal's moments, so they may be too large or spurious. The methods differ by over half on the largest moment, which is part of their spread. Its moments gain only 23 meV, on few k-points, and weren't checked on denser ones, which removed some such gains in other wires.", "r²SCAN": 0.266, "PBEsol": 0.343, "RPBE": 0.297}, {"member": "1.21 nm, of Ti13Si26", "note": "An atom moved by 1.7 Å from the ideal cut, so this has partly rebuilt itself, and may no longer have the named faces or the crystal's packing.", "r²SCAN": 0.344, "PBEsol": 0.349, "RPBE": 0.354}, {"member": "1.57 nm, of Ti22Si44", "note": "An atom moved by 1.9 Å from the ideal cut, so this has partly rebuilt itself, and may no longer have the named faces or the crystal's packing.", "r²SCAN": 0.424, "PBEsol": 0.427, "RPBE": 0.417}, {"member": "2.03 nm, of Ti37Si74", "r²SCAN": 0.481, "PBEsol": 0.479, "RPBE": 0.474}], "agreement": {"margin": 0.02, "all methods": {"on_each_member's_sign": {"agree": 5, "disagree": 0, "too_close_to_tell": 2}, "on_each_pair's_order": {"agree": 13, "disagree": 3, "too_close_to_tell": 5}}, "PBEsol against r²SCAN": {"on_each_member's_sign": {"agree": 5, "disagree": 0, "too_close_to_tell": 2}, "on_each_pair's_order": {"agree": 13, "disagree": 3, "too_close_to_tell": 5}, "mean_difference": 0.0893, "mean_absolute_difference_as_percent_of_the_mean_size": 34.2, "mean_absolute_difference_in_changes_between_members_as_percent_of_their_mean_size": 68.8}, "RPBE against r²SCAN": {"on_each_member's_sign": {"agree": 5, "disagree": 0, "too_close_to_tell": 2}, "on_each_pair's_order": {"agree": 18, "disagree": 0, "too_close_to_tell": 3}, "mean_difference": 0.0457, "mean_absolute_difference_as_percent_of_the_mean_size": 19.5, "mean_absolute_difference_in_changes_between_members_as_percent_of_their_mean_size": 41.2}}}, {"quantity": "the excess energy over the bulk and any surplus element, for the nominal surface, in J/m²", "methods_and_checks": ["Plane-wave DFT in VASP, for perfect, free-standing cuts through the crystal, relaxed in r²SCAN in their shortest repeat, and scaled to each other method's lattice. Sizes are nominal. The ballistic conductance counts the open channels at 300 K, and isn't a resistivity. It hasn't been checked against measurements."], "members": [{"member": "0.47 nm, of Ti2Si4", "note": "In PBEsol and RPBE the structure from r²SCAN's first relaxation is over 10 meV lower than this one, and has a conductance that differs by over a tenth. So any agreement between the methods rests on this structure. An atom moved by 0.9 Å from the ideal cut, so this has partly rebuilt itself, and may no longer have the named faces or the crystal's packing. It has moments in r²SCAN, unlike the bulk in these runs. r²SCAN tends to overestimate a metal's moments, so they may be too large or spurious. In r²SCAN two starts ended in different states of the spins, and this is the lowest that we found. In r²SCAN it has a gap, so only thermal carriers conduct, and their number is very unsure, as these functionals usually underestimate gaps. The work function is then counted from within that gap. In RPBE the conductance changes by over half within 0.1 eV of the chemical potential, so a small error in the levels would move it much.", "r²SCAN": 1.75, "PBEsol": 2.05, "RPBE": 1.54}, {"member": "0.58 nm, of Ti3Si6", "note": "An atom moved by 1.0 Å from the ideal cut, so this has partly rebuilt itself, and may no longer have the named faces or the crystal's packing. It has moments in r²SCAN, unlike the bulk in these runs. r²SCAN tends to overestimate a metal's moments, so they may be too large or spurious. In r²SCAN, PBEsol and RPBE it has a gap, so only thermal carriers conduct, and their number is very unsure, as these functionals usually underestimate gaps. The work function is then counted from within that gap. In r²SCAN a start from larger moments didn't settle or gave no result.", "r²SCAN": 1.85, "PBEsol": 2.13, "RPBE": 1.62}, {"member": "0.75 nm, of Ti5Si10", "note": "An atom moved by 1.4 Å from the ideal cut, so this has partly rebuilt itself, and may no longer have the named faces or the crystal's packing.", "r²SCAN": 1.76, "PBEsol": 2.02, "RPBE": 1.52}, {"member": "0.95 nm, of Ti8Si16", "note": "An atom moved by 1.2 Å from the ideal cut, so this has partly rebuilt itself, and may no longer have the named faces or the crystal's packing. It has moments in r²SCAN, unlike the bulk in these runs. r²SCAN tends to overestimate a metal's moments, so they may be too large or spurious. The methods differ by over half on the largest moment, which is part of their spread. Its moments gain only 23 meV, on few k-points, and weren't checked on denser ones, which removed some such gains in other wires.", "r²SCAN": 1.95, "PBEsol": 2.19, "RPBE": 1.69}, {"member": "1.21 nm, of Ti13Si26", "note": "An atom moved by 1.7 Å from the ideal cut, so this has partly rebuilt itself, and may no longer have the named faces or the crystal's packing.", "r²SCAN": 1.88, "PBEsol": 2.1, "RPBE": 1.63}, {"member": "1.57 nm, of Ti22Si44", "note": "An atom moved by 1.9 Å from the ideal cut, so this has partly rebuilt itself, and may no longer have the named faces or the crystal's packing.", "r²SCAN": 1.91, "PBEsol": 2.16, "RPBE": 1.67}, {"member": "2.03 nm, of Ti37Si74", "r²SCAN": 1.99, "PBEsol": 2.19, "RPBE": 1.73}], "agreement": {"margin": 0.03, "all methods": {"on_each_member's_sign": {"agree": 7, "disagree": 0}, "on_each_pair's_order": {"agree": 14, "disagree": 0, "too_close_to_tell": 7}}, "PBEsol against r²SCAN": {"on_each_member's_sign": {"agree": 7, "disagree": 0}, "on_each_pair's_order": {"agree": 14, "disagree": 0, "too_close_to_tell": 7}, "mean_difference": 0.25, "mean_absolute_difference_as_percent_of_the_mean_size": 13.4, "mean_absolute_difference_in_changes_between_members_as_percent_of_their_mean_size": 37.9}, "RPBE against r²SCAN": {"on_each_member's_sign": {"agree": 7, "disagree": 0}, "on_each_pair's_order": {"agree": 17, "disagree": 0, "too_close_to_tell": 4}, "mean_difference": -0.241, "mean_absolute_difference_as_percent_of_the_mean_size": 12.9, "mean_absolute_difference_in_changes_between_members_as_percent_of_their_mean_size": 19.0}}}]}